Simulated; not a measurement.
{"formula": "Ti2V3Ni", "space_group": "R-3m", "property": "orbital make-up of the electronic states", "method": {"name": "r²SCAN, with Löwdin's projections of the states", "program": "our DFT code", "known_error": "In our tests on 61 crystals, our DFT code and VASP agreed within 0.05 eV on a centre and 1 point on a share nine times in ten, but another choice of orbitals often changes a share by 10 to 60% of itself, and typically moves a centre by 0.1 eV, or by 0.3 for an early metal's d and 0.7 for a metal's p."}, "notes": ["Our DFT code projects the states on free atoms' orbitals, made orthogonal by Löwdin's method, and our own script averages over energy, so counts and shares are approximate.", "A shell's centre is the mean energy of the middle 80% of its filled states, over all its element's atoms, and its marks are the means around their 10% and 90% points. Its count includes its share of the bonds, so a formally empty shell has one too.", "Energies are from the Fermi level, and states are counted down to −12 eV, or −17 for Ti 3d and V 3d. A shell may have gaps between its marks, so its centre is a mean and needn't be a level. Weight in a distant band can pull a mark far out, and the centre too.", "Densities of states are of both spins, and are converged to about 5%, except beside narrow peaks and in dips. Those at the Fermi level are averaged over about 0.1 eV, so beside a steep edge they take in its tail.", "The rest of the states lies in shells that aren't named, such as most elements' outer s, or in no orbital, as between the atoms. Most metals' empty p shells aren't projected on, so their neighbours' counts and shares take in part of that weight."], "values": {"filled_shells": {"Ti 3d": {"electrons_per_atom": 2.9, "centre_eV": -1.35, "lower_mark_eV": -3.3, "upper_mark_eV": -0.4}, "V 3d": {"electrons_per_atom": 4.1, "centre_eV": -1.54, "lower_mark_eV": -3.4, "upper_mark_eV": -0.5}, "Ni 3d": {"electrons_per_atom": 8.7, "centre_eV": -2.73, "lower_mark_eV": -3.5, "upper_mark_eV": -1.5}}, "states_at_the_fermi_level_per_eV_per_atom": 0.88, "mean_states_per_eV_per_atom_in_ranges_from_the_fermi_level": {"−1.5 to 0 eV": 1.38, "−0.3 to 0 eV": 0.67, "0 to 0.3 eV": 1.08, "0 to 1.5 eV": 1.04}, "shares_at_the_fermi_level_percent": {"V 3d": 54, "Ti 3d": 28, "Ni 3d": 10, "the rest": 9}, "states_at_the_fermi_level_per_eV_per_atom_of_its_element": {"Ti 3d": 0.74, "V 3d": 0.94, "Ni 3d": 0.52}}, "structure": {"cell": {"a": 4.856, "c": 12.407}, "sites": [["Ti", "6c", 0, 0, 0.3723], ["V", "9d", 0.5, 0, 0.5], ["Ni", "3a", 0, 0, 0]], "relaxed_in": "r²SCAN", "starting_structure": "a guess, made by putting other elements into a known structure and scaling its cell"}, "ground_state": {"method": "r²SCAN", "program": "our DFT code", "energy_above_hull_meV_per_atom": 18, "magnetic_order": "none"}, "notes_on_the_results": {"notes": ["Within 1.5 eV of the Fermi level the density of states, per eV and atom and averaged over about 0.1 eV, is highest (2.58) at −0.75 eV. It stays above half of that from −1.08 to −0.43 eV. Within 1.5 eV of the Fermi level it is lowest (0.47) at +1.35 eV."]}, "run_times": {"this_property": ["Our DFT code, r²SCAN single point with density of states (6 atoms, 9×9×9 k-mesh, 17×17×17 k-mesh for the density of states): 13 s on 16 vCPUs (AMD EPYC)."]}}